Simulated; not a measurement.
{"material": "Pca2₁ ZrO₂(110) on R-3 MgTiO₃(10-14)", "family": "junctions of semiconductors and insulators", "design": {"substrate": "MgTiO3", "film": "ZrO2 Pca2_1", "fit": 1}, "method": "One abrupt interface between two stoichiometric slabs in vacuum, at 0 K, with the film strained to the substrate. Indices are on the axes of each space group's standard setting. Each crystal was relaxed beforehand in r²SCAN+rVV10 in VASP. The learned potential PET-MAD ranked its faces and endings, and with D3 chose the arrangement, and but for magnetic metals and some other magnets set the film's thinning and inner displacements and each slab's far face, which DFT holds as they are. r²SCAN+rVV10 in our DFT code (PAW, 480 eV, dipole correction) relaxed up to 6 Å on each side of the interface, and the same atoms of each slab alone, for up to three pairs of endings. The values are those of the pair with the highest work of separation less the cost of its two cuts, which is the potential's less what the bare slabs gain in DFT. Band edges are those of the unstrained bulk crystals in HSE06, plus any spin–orbit shift from r²SCAN in VASP, lined up by the atoms' potentials in each slab's middle, and followed to the interface along any field there.", "check_against_measurements": {"summary": "The valence offsets were compared with published measurements on 103 pairs, whatever face was measured, and the conduction offsets on 40, many of them derived from measured gaps. They were 0.91 and 0.93 eV off (root mean square). Half of the valence offsets were within 0.38 eV, but 19 missed by over 1 eV, and the worst by 3.9 eV. Sorted afterwards, those with a face that is said to be made neutral by a partly filled plane, or with a warning of a field, did no better than predicting no change, and those with a gap of over 6 eV were about 1.2 eV off. The work and the dipole are unchecked. About a fifth of the library was added after this comparison: most of its magnets, ordered alloys and semimetals, every crystal of over 24 atoms, and those with Pr, Nd or a noble gas.", "properties": {"valence offset": {"bar": "missed, with a mean error in a change of 0.92 eV, against a bar of 0.35 and 1.76 for predicting no change", "least_change_taken_as_resolved": "0.95 eV"}, "conduction offset": {"bar": "missed, with a mean error in a change of 0.70 eV, against a bar of 0.35 and 1.42 for predicting no change", "least_change_taken_as_resolved": "0.95 eV"}}}, "known_limit": "Our DFT code often warns that a k-mesh, which is shifted off Γ, lacks the crystal's symmetry. For 107 bulk crystals with that warning, the HSE06 gaps were within 0.1 eV of VASP's. Its effect on the slabs is untested.", "warnings": ["Nothing tests how far the two crystals would react in time, or whether this interface could be grown. Other faces, endings or oxygen contents can give very different values."], "caution": "Some of these results are doubtful; see the notes after them.", "substrate": {"formula": "MgTiO3", "space_group": "R-3", "lattice_lengths_A": [5.045, 5.045, 13.805], "face": "(10-14)", "cells_in_the_ending": 1, "outer_planes_before_relaxing": "O, O₂ at 0.7 Å, MgTi at 1.1 Å, MgTi at 1.5 Å (the cut goes through a plane of O₂, and leaves it partly filled, with O)", "on_the_relaxed_bare_face": "each element's outermost atom lies at a depth of 0.0 Å for O, 1.0 Å for Ti and 1.1 Å for Mg", "hse06_gap_eV": 5.27, "r2scan_rvv10_gap_without_spin_orbit_coupling_eV": 4.02, "spin_orbit_coupling_included": false, "bare_ionisation_energy_eV": 8.41, "bare_electron_affinity_eV": 3.14}, "film": {"formula": "ZrO2", "space_group": "Pca2_1", "lattice_lengths_A": [5.272, 5.064, 5.085], "face": "(110)", "cells_in_the_ending": 1, "outer_planes_before_relaxing": "O, Zr₂O at 0.6 Å, O₂ at 0.9 Å, ZrO₃ at 2.4 Å", "on_the_relaxed_bare_face": "each element's outermost atom lies at a depth of 0.0 Å for O and 0.8 Å for Zr", "note": "The lattice lengths are the unstrained crystal's, and the bare levels the strained film's.", "hse06_gap_eV": 5.5, "r2scan_rvv10_gap_without_spin_orbit_coupling_eV": 4.39, "spin_orbit_coupling_included": true, "bare_ionisation_energy_eV": 7.12, "bare_electron_affinity_eV": 1.62}, "fit": "1 cell of ZrO₂(110) on 1 of MgTiO₃(10-14), with [001] along [1-210], in 37.4 Å² and 130 atoms; the film is strained by +1.6% and −0.8% in the plane and −0.1% along its normal", "values": {"valence_offset_eV": 0.08, "conduction_offset_eV": 0.31, "work_of_separation_J_per_m2": 2.16, "shortest_distance_across_A": 1.95, "interface_dipole_eV": -1.21, "alignment": "between types I and II, as the two valence edges are nearly level"}, "standard_errors": {}, "definitions": {"valence_offset_eV": "The film's valence edge less the substrate's.", "conduction_offset_eV": "The film's conduction edge less the substrate's.", "work_of_separation_J_per_m2": "The energy to part the interface into two relaxed slabs, with the film still strained.", "shortest_distance_across_A": "The shortest distance between an atom of the substrate and one of the film.", "interface_dipole_eV": "How far joining raises the film's levels against the substrate's, from where a common vacuum level puts them."}, "search": ["the learned potential PET-MAD, with D3's dispersion, relaxed 64 placings of 2 pairs of endings, and has a work of separation of 2.29 J/m² for this one", "MgTiO₃ ends, before relaxing and in one cell of its face, in O, O₂ at 0.7 Å, MgTi at 1.1 Å, MgTi at 1.5 Å (the cut goes through a plane of O₂, and leaves it partly filled, with O)", "ZrO₂ ends, before relaxing and in one cell of its face, in O, Zr₂O at 0.6 Å, O₂ at 0.9 Å, ZrO₃ at 2.4 Å"], "other_endings": ["in the same DFT with ZrO₂ ending in ZrO₃, Zr at 0.4 Å, O at 0.9 Å, O at 1.3 Å, which ranks 0.11 J/m² behind: valence offset +0.36 eV, conduction offset +0.59 eV, dipole −1.14 eV and work of separation 1.87 J/m², with a bare ionisation energy of 6.91 eV for ZrO₂ and Zr–O nearest across (its joined cell's furthest atom, of O, moved 0.52 Å)"], "bonding": "shortest distance across 1.95 Å (O–Mg, the film's atom first); contacts within 1.17 times their covalent radii and 0.7 Å of both atoms' shortest: O–Mg 8.0 per nm² at 1.95–2.15 Å, Zr–O 8.0 per nm² at 2.06–2.46 Å, O–Ti 2.7 per nm² at 2.16 Å", "structure": {"cell_A": [[5.045, 0.0, 0.0], [0.0, 7.423, 0.0], [0.0, 0.0, 50.4]], "symbols": "O O O Mg Ti Ti Mg O O O O O O Mg Ti Ti Mg O O O O O O Mg Ti Ti Mg O O O O O O Mg Ti Ti Mg O O O O O O Mg Ti Ti Mg O O O O O O Mg Ti Ti Mg O O O O O O Mg Ti Ti Mg O O O O Zr Zr O O O O O O Zr Zr O O Zr Zr O O O O O O Zr Zr O O Zr Zr O O O O O O Zr Zr O O Zr Zr O O O O O O Zr Zr O O Zr Zr O O O O O O Zr Zr O", "substrate_atoms": 70, "positions_from_the_learned_potential_A": [[1.51, 0.13, 6.56], [0.62, 4.9, 7.23], [4.23, 1.17, 7.21], [0.09, 2.91, 7.68], [0.16, 6.67, 7.54], [2.6, 0.72, 7.86], [2.42, 4.56, 8.12], [3.39, 6.3, 8.17], [1.93, 2.53, 8.23], [1.0, 7.2, 9.06], [4.06, 3.64, 9.2], [3.24, 0.96, 9.93], [1.68, 4.57, 10.0], [2.54, 6.42, 10.25], [2.54, 2.63, 10.24], [0.0, 4.19, 10.7], [0.01, 0.45, 10.69], [0.85, 2.29, 10.96], [4.35, 5.88, 11.02], [3.52, 3.23, 11.73], [1.54, 7.03, 11.91], [0.7, 4.38, 12.65], [4.2, 0.55, 12.66], [0.0, 2.38, 12.96], [5.04, 6.08, 12.97], [2.52, 0.18, 13.39], [2.52, 3.89, 13.4], [3.36, 5.71, 13.71], [1.83, 1.89, 13.72], [0.98, 6.66, 14.45], [4.06, 3.03, 14.62], [3.22, 0.38, 15.36], [1.68, 3.98, 15.37], [2.52, 5.8, 15.67], [2.52, 2.09, 15.68], [0.0, 3.61, 16.1], [5.04, 7.31, 16.11], [0.84, 1.72, 16.41], [4.35, 5.31, 16.43], [3.51, 2.67, 17.16], [1.54, 6.46, 17.33], [0.7, 3.81, 18.07], [4.2, 7.4, 18.08], [0.0, 1.81, 18.38], [5.04, 5.51, 18.39], [2.52, 7.04, 18.81], [2.52, 3.32, 18.82], [3.36, 5.15, 19.12], [1.83, 1.32, 19.13], [0.98, 6.08, 19.87], [4.05, 2.46, 20.02], [3.21, 7.23, 20.78], [1.67, 3.41, 20.77], [2.51, 5.26, 21.14], [2.53, 1.52, 21.12], [0.01, 3.01, 21.48], [5.03, 6.73, 21.52], [0.81, 1.13, 21.77], [4.36, 4.73, 21.84], [3.49, 2.12, 22.54], [1.55, 5.93, 22.83], [0.78, 3.2, 23.43], [4.1, 6.79, 23.58], [4.99, 1.21, 23.64], [0.09, 4.9, 23.67], [2.48, 6.55, 24.5], [2.49, 2.75, 24.66], [3.68, 4.56, 24.88], [1.59, 0.69, 24.71], [1.12, 5.27, 25.21], [2.03, 0.28, 43.84], [2.57, 2.1, 43.04], [2.11, 5.96, 42.87], [3.18, 4.12, 42.83], [4.33, 1.39, 42.79], [0.64, 4.67, 43.02], [3.53, 6.39, 41.4], [1.67, 1.77, 41.34], [0.98, 6.49, 41.17], [4.69, 4.59, 41.27], [4.79, 0.77, 40.93], [4.11, 2.76, 40.48], [1.55, 4.28, 40.11], [2.27, 6.28, 39.49], [2.25, 2.52, 39.39], [3.5, 0.58, 39.25], [4.04, 5.19, 39.18], [0.99, 0.78, 39.13], [3.5, 2.79, 37.73], [1.53, 5.74, 37.7], [0.97, 2.94, 37.59], [4.75, 1.05, 37.47], [4.75, 4.65, 37.35], [4.05, 6.65, 36.84], [1.53, 0.75, 36.38], [2.23, 2.75, 35.88], [2.22, 6.35, 35.76], [3.49, 4.46, 35.64], [4.05, 1.65, 35.52], [0.97, 4.61, 35.49], [3.5, 6.65, 34.08], [1.53, 2.18, 34.05], [0.97, 6.8, 33.94], [4.75, 4.91, 33.82], [4.75, 1.08, 33.7], [4.05, 3.09, 33.19], [1.53, 4.61, 32.73], [2.23, 6.61, 32.23], [2.22, 2.78, 32.11], [3.49, 0.9, 31.99], [4.05, 5.52, 31.87], [0.97, 1.05, 31.84], [3.51, 3.06, 30.44], [1.49, 6.08, 30.39], [0.98, 3.21, 30.34], [4.75, 1.34, 30.17], [4.78, 4.92, 30.09], [4.02, 6.97, 29.54], [1.53, 1.09, 28.93], [2.25, 3.05, 28.59], [2.22, 6.55, 28.42], [3.51, 4.75, 28.4], [4.13, 2.07, 28.21], [0.99, 4.77, 28.26], [3.2, 6.62, 26.51], [1.67, 2.78, 26.63], [0.64, 6.91, 27.12], [4.68, 5.23, 26.64], [0.23, 1.37, 26.66], [4.1, 1.82, 25.25]], "relaxed_positions_A": [[1.51, 0.13, 6.56], [0.62, 4.9, 7.23], [4.23, 1.17, 7.21], [0.09, 2.91, 7.68], [0.16, 6.67, 7.54], [2.6, 0.72, 7.86], [2.42, 4.56, 8.12], [3.39, 6.3, 8.17], [1.93, 2.53, 8.23], [1.0, 7.2, 9.06], [4.06, 3.64, 9.2], [3.24, 0.96, 9.93], [1.68, 4.57, 10.0], [2.54, 6.42, 10.25], [2.54, 2.63, 10.24], [0.0, 4.19, 10.7], [0.01, 0.45, 10.69], [0.85, 2.29, 10.96], [4.35, 5.88, 11.02], [3.52, 3.23, 11.73], [1.54, 7.03, 11.91], [0.7, 4.38, 12.65], [4.2, 0.55, 12.66], [0.0, 2.38, 12.96], [5.04, 6.08, 12.97], [2.52, 0.18, 13.39], [2.52, 3.89, 13.4], [3.36, 5.71, 13.71], [1.83, 1.89, 13.72], [0.98, 6.66, 14.45], [4.06, 3.03, 14.62], [3.22, 0.38, 15.36], [1.68, 3.98, 15.37], [2.52, 5.8, 15.67], [2.52, 2.09, 15.68], [0.0, 3.61, 16.1], [5.04, 7.31, 16.11], [0.84, 1.72, 16.41], [4.35, 5.31, 16.43], [3.51, 2.67, 17.16], [1.54, 6.46, 17.33], [0.7, 3.81, 18.07], [4.2, 7.4, 18.08], [0.0, 1.81, 18.38], [5.04, 5.51, 18.39], [2.52, 7.04, 18.81], [2.52, 3.32, 18.82], [3.36, 5.15, 19.12], [1.83, 1.32, 19.13], [0.98, 6.09, 19.87], [4.05, 2.46, 20.03], [3.21, 7.24, 20.79], [1.67, 3.41, 20.78], [2.51, 5.26, 21.14], [2.53, 1.52, 21.12], [0.01, 3.01, 21.48], [5.03, 6.74, 21.51], [0.81, 1.14, 21.79], [4.36, 4.74, 21.85], [3.48, 2.13, 22.55], [1.56, 5.94, 22.84], [0.77, 3.21, 23.44], [4.11, 6.8, 23.59], [4.98, 1.22, 23.65], [0.08, 4.9, 23.68], [2.48, 6.56, 24.5], [2.47, 2.76, 24.66], [3.68, 4.56, 24.89], [1.58, 0.7, 24.73], [1.12, 5.28, 25.21], [2.03, 0.28, 43.85], [2.58, 2.09, 43.05], [2.12, 5.95, 42.88], [3.19, 4.12, 42.85], [4.34, 1.39, 42.81], [0.65, 4.66, 43.04], [3.53, 6.39, 41.42], [1.67, 1.77, 41.36], [0.99, 6.49, 41.18], [4.7, 4.58, 41.28], [4.79, 0.76, 40.94], [4.12, 2.76, 40.49], [1.55, 4.27, 40.12], [2.28, 6.27, 39.5], [2.26, 2.51, 39.41], [3.51, 0.58, 39.26], [4.05, 5.19, 39.2], [1.0, 0.77, 39.14], [3.5, 2.78, 37.74], [1.53, 5.74, 37.71], [0.97, 2.93, 37.6], [4.75, 1.05, 37.48], [4.76, 4.64, 37.36], [4.06, 6.65, 36.86], [1.54, 0.74, 36.39], [2.24, 2.75, 35.89], [2.23, 6.34, 35.77], [3.5, 4.46, 35.65], [4.06, 1.65, 35.54], [0.98, 4.61, 35.51], [3.5, 6.64, 34.09], [1.53, 2.18, 34.06], [0.97, 6.79, 33.95], [4.75, 4.91, 33.83], [4.76, 1.08, 33.71], [4.06, 3.08, 33.21], [1.54, 4.61, 32.74], [2.24, 6.61, 32.24], [2.23, 2.78, 32.12], [3.5, 0.89, 32.0], [4.06, 5.51, 31.89], [0.98, 1.04, 31.86], [3.51, 3.06, 30.46], [1.5, 6.08, 30.41], [0.99, 3.21, 30.35], [4.76, 1.34, 30.18], [4.79, 4.91, 30.1], [4.03, 6.97, 29.55], [1.53, 1.09, 28.94], [2.25, 3.04, 28.6], [2.22, 6.55, 28.43], [3.51, 4.75, 28.41], [4.12, 2.05, 28.22], [0.99, 4.77, 28.28], [3.22, 6.63, 26.53], [1.64, 2.78, 26.64], [0.65, 6.9, 27.14], [4.69, 5.22, 26.65], [0.21, 1.36, 26.67], [4.08, 1.83, 25.27]], "largest_force_eV_per_A": 0.009}, "notes_on_the_results": {"warnings": ["MgTiO₃'s bare levels, and so the dipole, are those of its partly filled plane, and may be far from a real surface's. So may the line-up, where the crystals hardly bond.", "The joined cell has rearranged, moving an atom of O in ZrO₂ by 1.7 Å, and another search could end elsewhere.", "The crystals have begun to react or mix, and the values include that. These atoms have lost at least half of their shortest bonds to their own crystal, and are bonded to the other: 1 O of ZrO₂ (from Zr to Mg)."]}, "run_times": ["structure search with the learned potential PET-MAD and D3 (130 atoms): 312 s on 16 vCPUs (AMD EPYC).", "r²SCAN+rVV10 potentials and edges of a bulk crystal in our DFT code, 2 runs (10 to 12 atoms): 5 to 8 s each on 16 vCPUs (AMD EPYC, Intel Xeon).", "HSE06 band edges of a bulk crystal in our DFT code, 2 runs (10 to 12 atoms): 7 to 8 s each on 16 vCPUs (AMD EPYC).", "r²SCAN+rVV10 relaxation of a slab in our DFT code, 5 runs (60 to 130 atoms): 32 to 162 s each on 16 vCPUs (AMD EPYC).", "r²SCAN+rVV10 single point of a slab in our DFT code, 5 runs (60 to 130 atoms): 15 to 342 s each on 16 vCPUs (AMD EPYC, Intel Xeon)."]}